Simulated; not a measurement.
{"material": "Fd-3m YPt₂(100) on Pnma BeAl₂O₄(101)", "family": "metals on semiconductors and insulators", "design": {"substrate": "BeAl2O4", "film": "YPt2", "fit": 1}, "method": "One abrupt interface between two stoichiometric slabs in vacuum, at 0 K, with the film strained to the substrate. Indices are on the axes of each space group's standard setting. Each crystal was relaxed beforehand in r²SCAN+rVV10 in VASP. The learned potential PET-MAD ranked its faces and endings, and with D3 chose the arrangement, and but for magnetic metals and some other magnets set the film's thinning and inner displacements and each slab's far face, which DFT holds as they are. r²SCAN+rVV10 in our DFT code (PAW, 480 eV, dipole correction) relaxed up to 6 Å on each side of the interface, and the same atoms of each slab alone, for up to three pairs of endings. The values are those of the pair with the highest work of separation less the cost of its two cuts, which is the potential's less what the bare slabs gain in DFT. Band edges are those of the unstrained bulk crystals in HSE06, plus any spin–orbit shift from r²SCAN in VASP, lined up by the atoms' potentials in each slab's middle, and followed to the interface along any field there.", "check_against_measurements": {"summary": "The barriers were compared with published measurements on 249 pairs, whatever face was measured and with a pair's two barriers related by its measured gap, and were 0.45 eV off for electrons and 0.53 for holes (root mean square), with the largest misses on wide gaps. Their differences between two substrates under one metal beat predicting none, though for electrons only narrowly without the gaps of over 5 eV, but those between two metals on one substrate didn't: they were 0.44 eV off against 0.38, though 70% of those measured at 0.2 eV or more had the right sign. The works were compared with those of 62 pairs, mostly from liquid drops on ceramics or glass and then raised by 28% (the median by which the solid metals' calculated surface energies exceed their liquids' measured surface tensions), and were 0.76 J/m² too high on average, most of all on nitrides, SiC and diamond, and their differences were worse than predicting none (1.04 against 0.54 J/m²). The dipole is unchecked. Where two metals' barriers were calculated to differ by 0.65 eV or more, the measured difference was typically a third of that, so a ranking of metals is the calculation's, and may not hold in real contacts. The 25 electron barriers that were calculated at 0.6 eV or less, with 1.5 eV or more for holes, were 0.5 eV too low on average. About a fifth of the library was added after this comparison: most of its magnets, ordered alloys and semimetals, every crystal of over 24 atoms, and those with Pr, Nd or a noble gas. Eleven electron barriers with those metals, seven of them Cr's, were then 0.77 eV off, or 0.43 without Cr on BN, which was 2.2 eV too low. Three more were stopped unfinished.", "properties": {"electron barrier": {"bar": "missed, with an error in a change of substrate of 0.63 eV, against a bar of 0.40 and 1.31 for predicting no change", "least_change_taken_as_resolved": "0.65 eV"}, "hole barrier": {"bar": "missed, with an error in a change of substrate of 0.80 eV, against a bar of 0.40 and 1.71 for predicting no change", "least_change_taken_as_resolved": "0.8 eV"}}, "failed": {"a barrier's change between two metals on one substrate": "an error of 0.44 eV, against a bar of 0.40 and 0.38 for predicting no change", "work of separation": "an error in a change of 1.04 J/m², against a bar of 0.45 and 0.54 for predicting no change"}}, "known_limit": "Against measurements of liquid metals on crystals with a gap, this method's works of separation did worse than predicting no change. They are those of ideal, clean faces, and can be many times the measured ones, above all on diamond, SiC and nitrides.", "warnings": ["Only those faces of BeAl₂O₄ that have small cells were tried, so it may have one of lower energy.", "Nothing tests how far the two crystals would react in time, or whether this interface could be grown. Other faces, endings or oxygen contents can give very different values."], "caution": "Some of these results are doubtful; see the notes after them.", "substrate": {"formula": "BeAl2O4", "space_group": "Pnma", "lattice_lengths_A": [9.377, 5.46, 4.415], "face": "(101)", "cells_in_the_ending": 1, "outer_planes_before_relaxing": "Be, O₂ at 0.4 Å, BeAl₂O₂ at 0.9 Å, O₂ at 1.5 Å (the cut goes through a plane of Be₂O₂, and leaves it partly filled, with Be)", "on_the_relaxed_bare_face": "each element's outermost atom lies at a depth of 0.0 Å for Be, 0.3 Å for O and 1.1 Å for Al", "hse06_gap_eV": 8.41, "r2scan_rvv10_gap_without_spin_orbit_coupling_eV": 7.38, "spin_orbit_coupling_included": false, "bare_ionisation_energy_eV": 7.96, "bare_electron_affinity_eV": -0.44}, "film": {"formula": "YPt2", "space_group": "Fd-3m", "lattice_lengths_A": [7.633, 7.633, 7.633], "face": "(100)", "cells_in_the_ending": 1, "outer_planes_before_relaxing": "Pt, Y at 1.0 Å, Pt₂ at 1.9 Å, Y at 2.9 Å (the cut goes through a plane of Pt₂, and leaves it partly filled, with Pt)", "on_the_relaxed_bare_face": "each element's outermost atom lies at a depth of 0.0 Å for Pt and 0.4 Å for Y", "note": "The lattice lengths are the unstrained crystal's, and the bare levels the strained film's.", "bare_work_function_eV": 3.88}, "fit": "2 cells of YPt₂(100) on 1 of BeAl₂O₄(101), with [011] along [010], in 56.6 Å² and 182 atoms; the film is strained by +1.2% and −4.0% in the plane and +1.7% along its normal", "values": {"electron_barrier_eV": 4.27, "hole_barrier_eV": 4.14, "work_of_separation_J_per_m2": 2.26, "shortest_distance_across_A": 2.18, "interface_dipole_eV": 0.06}, "standard_errors": {}, "definitions": {"electron_barrier_eV": "The substrate's conduction edge less the Fermi level.", "hole_barrier_eV": "The Fermi level less the substrate's valence edge.", "work_of_separation_J_per_m2": "The energy to part the interface into two relaxed slabs, with the film still strained.", "shortest_distance_across_A": "The shortest distance between an atom of the substrate and one of the film.", "interface_dipole_eV": "How far joining raises the film's levels against the substrate's, from where a common vacuum level puts them."}, "search": ["the learned potential PET-MAD, with D3's dispersion, relaxed 30 placings of 3 pairs of endings, and has a work of separation of 2.35 J/m² for this one", "BeAl₂O₄ ends, before relaxing and in one cell of its face, in Be, O₂ at 0.4 Å, BeAl₂O₂ at 0.9 Å, O₂ at 1.5 Å (the cut goes through a plane of Be₂O₂, and leaves it partly filled, with Be)", "YPt₂ ends, before relaxing and in one cell of its face, in Pt, Y at 1.0 Å, Pt₂ at 1.9 Å, Y at 2.9 Å (the cut goes through a plane of Pt₂, and leaves it partly filled, with Pt)"], "other_endings": ["in the same DFT with YPt₂ ending in Y, Pt₂ at 1.0 Å, Y at 1.9 Å, Pt₂ at 2.9 Å, which ranks 0.22 J/m² behind: electron barrier 3.85 eV, hole barrier 4.55 eV, dipole +0.04 eV and work of separation 1.86 J/m², with a bare work function of 3.45 eV for YPt₂ and Y–O nearest across (its joined cell's furthest atom, of Y, moved 0.85 Å; less sure, for a rearranged bare slab)", "in the same DFT with YPt₂ ending in Pt₂, Y at 1.0 Å, Pt₂ at 1.9 Å, Y at 2.9 Å, which ranks 0.71 J/m² behind: electron barrier 3.92 eV, hole barrier 4.49 eV, dipole +1.00 eV and work of separation 1.66 J/m², with a bare work function of 4.48 eV for YPt₂ and Y–O nearest across (its joined cell's furthest atom, of Y, moved 1.69 Å; less sure, for a rearranged joined cell and the start of a reaction or of mixing)"], "bonding": "shortest distance across 2.18 Å (Y–O, the film's atom first); contacts within 1.17 times their covalent radii and 0.7 Å of both atoms' shortest: Y–O 5.3 per nm² at 2.18–2.21 Å, Pt–Be 5.3 per nm² at 2.34–2.59 Å, Pt–Al 3.5 per nm² at 2.62–2.88 Å", "structure": {"cell_A": [[5.46, 0.0, 0.0], [0.0, 10.364, 0.0], [0.0, 0.0, 48.0]], "symbols": "Be O O Be O O Al Al O O O O Al Al Al Al O O O O Al Al O O Be O O Be Be O O Be O O Al Al O O O O Al Al Al Al O O O O Al Al O O Be O O Be Be O O Be O O Al Al O O O O Al Al Al Al O O O O Al Al O O Be O O Be Be O O Be O O Al Al O O O O Al Al Al Al O O O O Al Al O O Be O O Be Be O O Be O O Al Al O O O O Al Al Al Al O O O O Al Al O O Be O O Be Pt Y Pt Pt Y Pt Pt Y Pt Pt Y Pt Pt Y Pt Pt Y Pt Pt Y Pt Pt Y Pt Pt Y Pt Pt Y Pt Pt Y Pt Pt Y Pt Pt Y Pt Pt Y Pt", "substrate_atoms": 140, "positions_from_the_learned_potential_A": [[4.09, 2.98, 7.12], [5.31, 3.82, 7.44], [2.88, 3.82, 7.44], [1.36, 6.55, 7.85], [1.36, 8.08, 7.8], [4.09, 8.64, 7.87], [4.1, 10.34, 8.39], [4.09, 5.04, 8.2], [4.1, 1.71, 8.12], [1.36, 1.67, 8.65], [0.03, 6.17, 8.62], [2.7, 6.17, 8.62], [0.07, 2.84, 9.03], [5.45, 8.07, 9.0], [2.74, 8.07, 9.0], [2.66, 2.84, 9.03], [5.39, 9.92, 9.58], [2.8, 9.92, 9.57], [4.09, 3.92, 9.66], [1.37, 3.94, 9.88], [1.36, 0.6, 10.19], [1.36, 5.74, 10.27], [1.36, 7.64, 10.29], [4.1, 7.92, 10.38], [4.1, 9.53, 10.57], [0.07, 1.96, 10.79], [2.66, 1.96, 10.79], [4.1, 4.65, 11.03], [1.37, 2.9, 11.2], [5.37, 5.62, 11.42], [2.82, 5.62, 11.42], [1.36, 8.31, 11.73], [1.36, 9.99, 11.81], [4.1, 10.26, 11.92], [4.1, 1.85, 11.99], [4.09, 7.04, 12.03], [4.1, 3.67, 12.35], [1.37, 3.56, 12.62], [0.08, 8.04, 12.74], [2.65, 8.04, 12.74], [0.0, 4.72, 13.11], [0.0, 9.91, 13.11], [2.73, 9.91, 13.11], [2.73, 4.72, 13.11], [5.38, 1.41, 13.48], [2.81, 1.41, 13.48], [4.1, 5.89, 13.6], [1.37, 5.78, 13.88], [1.37, 2.4, 14.18], [1.37, 7.6, 14.22], [1.37, 9.54, 14.32], [4.1, 9.82, 14.41], [4.1, 1.15, 14.47], [0.08, 3.82, 14.79], [2.65, 3.82, 14.79], [4.1, 6.58, 15.0], [1.37, 4.75, 15.22], [5.38, 7.51, 15.43], [2.81, 7.51, 15.43], [1.37, 10.18, 15.74], [1.37, 1.5, 15.81], [4.1, 1.79, 15.89], [4.1, 3.72, 16.0], [4.1, 8.93, 16.04], [4.1, 5.55, 16.34], [1.37, 5.44, 16.62], [0.08, 9.92, 16.73], [2.65, 9.92, 16.73], [0.0, 6.6, 17.11], [0.0, 1.42, 17.11], [2.73, 1.42, 17.11], [2.73, 6.6, 17.11], [5.38, 3.29, 17.48], [2.81, 3.29, 17.48], [4.1, 7.77, 17.6], [1.37, 7.66, 17.87], [1.37, 4.28, 18.17], [1.37, 9.48, 18.21], [1.37, 1.06, 18.32], [4.1, 1.34, 18.41], [4.1, 3.03, 18.47], [0.08, 5.7, 18.78], [2.65, 5.7, 18.78], [4.1, 8.46, 19.0], [1.37, 6.63, 19.21], [5.38, 9.39, 19.42], [2.81, 9.39, 19.42], [1.37, 1.7, 19.74], [1.37, 3.39, 19.8], [4.1, 3.67, 19.89], [4.1, 5.6, 19.99], [4.1, 0.44, 20.03], [4.1, 7.43, 20.34], [1.37, 7.32, 20.61], [0.08, 1.43, 20.73], [2.65, 1.43, 20.73], [0.0, 8.48, 21.1], [0.0, 3.3, 21.1], [2.73, 3.3, 21.1], [2.73, 8.48, 21.1], [5.38, 5.17, 21.47], [2.81, 5.17, 21.47], [4.1, 9.65, 21.59], [1.37, 9.54, 21.86], [1.36, 6.16, 22.16], [1.36, 1.0, 22.19], [1.36, 2.95, 22.31], [4.1, 3.23, 22.42], [4.11, 4.9, 22.48], [0.09, 7.58, 22.8], [2.63, 7.58, 22.78], [4.08, 10.34, 22.98], [1.36, 8.53, 23.18], [5.37, 0.9, 23.4], [2.8, 0.9, 23.39], [1.37, 3.63, 23.7], [1.38, 5.28, 23.82], [4.14, 5.57, 23.91], [4.07, 7.48, 23.95], [4.13, 2.29, 24.05], [4.07, 9.29, 24.31], [1.34, 9.23, 24.57], [0.12, 3.3, 24.75], [2.69, 3.31, 24.68], [5.4, 0.02, 25.09], [0.06, 5.18, 25.2], [2.76, 5.18, 25.11], [2.72, 0.05, 25.06], [5.42, 7.04, 25.64], [2.82, 7.07, 25.45], [4.06, 1.16, 25.57], [1.3, 1.09, 25.84], [1.38, 8.13, 26.07], [1.47, 2.89, 26.01], [1.45, 4.69, 26.36], [4.12, 5.09, 26.39], [4.06, 6.76, 26.52], [0.1, 9.45, 26.75], [2.54, 9.5, 26.72], [1.3, 0.08, 27.22], [3.53, 6.45, 40.88], [0.8, 7.21, 40.36], [2.22, 9.76, 39.39], [4.85, 9.76, 39.4], [3.53, 7.24, 38.34], [0.8, 8.31, 37.62], [0.8, 5.71, 37.33], [3.53, 9.79, 36.43], [4.89, 7.22, 35.55], [2.16, 7.22, 35.54], [0.8, 9.81, 34.6], [3.53, 5.92, 33.6], [3.53, 8.52, 33.61], [0.88, 7.19, 32.64], [2.2, 9.84, 31.68], [4.96, 9.87, 31.72], [3.67, 7.2, 30.83], [0.8, 8.35, 29.96], [0.64, 5.84, 29.69], [4.05, 9.67, 28.31], [2.68, 7.19, 28.38], [3.53, 1.27, 40.88], [0.8, 2.03, 40.36], [2.22, 4.58, 39.39], [4.85, 4.58, 39.4], [3.53, 2.05, 38.34], [0.8, 3.13, 37.62], [0.8, 0.52, 37.33], [3.53, 4.61, 36.43], [4.89, 2.04, 35.55], [2.16, 2.04, 35.54], [0.8, 4.63, 34.6], [3.53, 0.74, 33.6], [3.53, 3.33, 33.61], [0.87, 2.05, 32.64], [2.19, 4.62, 31.61], [4.94, 4.56, 31.72], [3.65, 1.98, 30.73], [0.75, 3.17, 29.79], [0.86, 0.61, 29.62], [3.52, 4.61, 28.42], [2.6, 2.02, 28.18]], "relaxed_positions_A": [[4.09, 2.98, 7.12], [5.31, 3.82, 7.44], [2.88, 3.82, 7.44], [1.36, 6.55, 7.85], [1.36, 8.08, 7.8], [4.09, 8.64, 7.87], [4.1, 10.34, 8.39], [4.09, 5.04, 8.2], [4.1, 1.71, 8.12], [1.36, 1.67, 8.65], [0.03, 6.17, 8.62], [2.7, 6.17, 8.62], [0.07, 2.84, 9.03], [5.45, 8.07, 9.0], [2.74, 8.07, 9.0], [2.66, 2.84, 9.03], [5.39, 9.92, 9.58], [2.8, 9.92, 9.57], [4.09, 3.92, 9.66], [1.37, 3.94, 9.88], [1.36, 0.6, 10.19], [1.36, 5.74, 10.27], [1.36, 7.64, 10.29], [4.1, 7.92, 10.38], [4.1, 9.53, 10.57], [0.07, 1.96, 10.79], [2.66, 1.96, 10.79], [4.1, 4.65, 11.03], [1.37, 2.9, 11.2], [5.37, 5.62, 11.42], [2.82, 5.62, 11.42], [1.36, 8.31, 11.73], [1.36, 9.99, 11.81], [4.1, 10.26, 11.92], [4.1, 1.85, 11.99], [4.09, 7.04, 12.03], [4.1, 3.67, 12.35], [1.37, 3.56, 12.62], [0.08, 8.04, 12.74], [2.65, 8.04, 12.74], [0.0, 4.72, 13.11], [0.0, 9.91, 13.11], [2.73, 9.91, 13.11], [2.73, 4.72, 13.11], [5.38, 1.41, 13.48], [2.81, 1.41, 13.48], [4.1, 5.89, 13.6], [1.37, 5.78, 13.88], [1.37, 2.4, 14.18], [1.37, 7.6, 14.22], [1.37, 9.54, 14.32], [4.1, 9.82, 14.41], [4.1, 1.15, 14.47], [0.08, 3.82, 14.79], [2.65, 3.82, 14.79], [4.1, 6.58, 15.0], [1.37, 4.75, 15.22], [5.38, 7.51, 15.43], [2.81, 7.51, 15.43], [1.37, 10.18, 15.74], [1.37, 1.5, 15.81], [4.1, 1.79, 15.89], [4.1, 3.72, 16.0], [4.1, 8.93, 16.04], [4.1, 5.55, 16.34], [1.37, 5.44, 16.62], [0.08, 9.92, 16.73], [2.65, 9.92, 16.73], [0.0, 6.6, 17.11], [0.0, 1.42, 17.11], [2.73, 1.42, 17.11], [2.73, 6.6, 17.11], [5.38, 3.29, 17.48], [2.81, 3.29, 17.48], [4.1, 7.77, 17.6], [1.37, 7.66, 17.87], [1.37, 4.28, 18.17], [1.37, 9.48, 18.21], [1.37, 1.06, 18.32], [4.1, 1.34, 18.41], [4.1, 3.03, 18.47], [0.08, 5.7, 18.78], [2.65, 5.7, 18.78], [4.1, 8.46, 19.0], [1.37, 6.63, 19.21], [5.38, 9.39, 19.42], [2.81, 9.39, 19.42], [1.37, 1.7, 19.74], [1.37, 3.39, 19.8], [4.1, 3.67, 19.89], [4.1, 5.6, 19.99], [4.1, 0.44, 20.03], [4.1, 7.43, 20.34], [1.37, 7.32, 20.61], [0.08, 1.43, 20.73], [2.65, 1.43, 20.73], [0.0, 8.48, 21.1], [0.0, 3.3, 21.1], [2.73, 3.3, 21.1], [2.73, 8.48, 21.1], [5.38, 5.17, 21.47], [2.81, 5.17, 21.47], [4.1, 9.65, 21.59], [1.37, 9.54, 21.86], [1.36, 6.16, 22.18], [1.36, 1.0, 22.21], [1.36, 2.95, 22.31], [4.1, 3.22, 22.41], [4.1, 4.9, 22.48], [0.08, 7.58, 22.79], [2.64, 7.58, 22.78], [4.08, 10.33, 22.99], [1.36, 8.53, 23.18], [5.37, 0.9, 23.4], [2.8, 0.9, 23.4], [1.36, 3.62, 23.71], [1.37, 5.27, 23.82], [4.12, 5.56, 23.92], [4.08, 7.48, 23.98], [4.11, 2.29, 24.06], [4.08, 9.29, 24.32], [1.34, 9.24, 24.56], [0.1, 3.3, 24.74], [2.67, 3.31, 24.69], [5.4, 0.03, 25.1], [0.04, 5.18, 25.2], [2.73, 5.18, 25.14], [2.72, 0.05, 25.09], [5.4, 7.05, 25.6], [2.79, 7.06, 25.47], [4.06, 1.15, 25.58], [1.32, 1.09, 25.86], [1.36, 8.13, 26.05], [1.45, 2.89, 26.03], [1.41, 4.7, 26.35], [4.11, 5.09, 26.41], [4.05, 6.77, 26.53], [0.11, 9.44, 26.74], [2.54, 9.47, 26.73], [1.31, 0.07, 27.23], [3.6, 6.42, 40.89], [0.87, 7.18, 40.36], [2.29, 9.74, 39.4], [4.92, 9.74, 39.41], [3.6, 7.21, 38.35], [0.87, 8.29, 37.63], [0.87, 5.68, 37.34], [3.6, 9.77, 36.43], [4.96, 7.19, 35.55], [2.23, 7.2, 35.55], [0.87, 9.78, 34.61], [3.6, 5.9, 33.61], [3.6, 8.49, 33.61], [0.92, 7.17, 32.68], [2.2, 9.83, 31.71], [4.97, 9.88, 31.66], [3.71, 7.19, 30.86], [0.83, 8.32, 29.94], [0.74, 5.81, 29.72], [4.08, 9.65, 28.32], [2.71, 7.17, 28.4], [3.6, 1.24, 40.89], [0.87, 2.0, 40.36], [2.29, 4.56, 39.4], [4.92, 4.56, 39.41], [3.6, 2.03, 38.35], [0.87, 3.1, 37.63], [0.87, 0.5, 37.34], [3.6, 4.58, 36.43], [4.96, 2.01, 35.55], [2.23, 2.01, 35.55], [0.87, 4.6, 34.61], [3.6, 0.72, 33.61], [3.6, 3.31, 33.61], [0.89, 2.03, 32.69], [2.18, 4.58, 31.66], [4.94, 4.53, 31.66], [3.65, 1.96, 30.76], [0.8, 3.12, 29.77], [0.96, 0.57, 29.55], [3.73, 4.58, 28.5], [2.71, 2.03, 28.16]], "largest_force_eV_per_A": 0.054}, "notes_on_the_results": {"warnings": ["BeAl₂O₄'s bare levels, and so the dipole, are those of its partly filled plane, and may be far from a real surface's. So may the line-up, where the crystals hardly bond."]}, "run_times": ["structure search with the learned potential PET-MAD and D3 (182 atoms): 621 s on 16 vCPUs (AMD EPYC).", "r²SCAN+rVV10 potentials and edges of a bulk crystal in our DFT code (28 atoms): 4 s on 16 vCPUs (AMD EPYC).", "HSE06 band edges of a bulk crystal in our DFT code (28 atoms): 11 s on 16 vCPUs (AMD EPYC).", "r²SCAN+rVV10 relaxation of a slab in our DFT code, 7 runs (42 to 182 atoms): 50 to 1,410 s each on 16 vCPUs (AMD EPYC, Intel Xeon).", "r²SCAN+rVV10 single point of a slab in our DFT code, 7 runs (42 to 182 atoms): 45 to 459 s each on 16 vCPUs (AMD EPYC, Intel Xeon)."]}